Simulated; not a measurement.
{"property": "segregation of a dopant, solute or vacancy to a planar fault", "host": "GaP", "host_structure": "zinc-blende", "fault": "coherent twin boundary on (1 1 1)", "guest": "Sc on a site of Ga, neutral", "series": ["Guests on sites of Ga at the coherent twin boundary on (1 1 1) in zinc-blende GaP"], "definition": "A segregation energy is that of the cell with the guest at a site, less that with it at the reference, 8.3 Å from the fault's middle. A negative one means that the fault binds the guest. The twin is a rotated one, which keeps the crystal's polarity. The record is for this charge alone, which needn't be the stable one.", "method": "r²SCAN in VASP 6.6.1, with plane waves and PAW, in a fixed periodic cell of 288 sites, in which the faults lie 19 Å apart and the guest 13.4 Å from its images. The learned potential PET-MAD, which knows no charge, relaxed 24 starts, with the guest or its neighbours pushed off each site. r²SCAN relaxed every atom, from each ideal site, shaken and without symmetry. It took the PAW files P, Ga and Sc_sv, and our own optimiser moved the atoms. Any Bader charges are critic2's, on VASP's grid, and any moments are within the PAW spheres. The plane waves had a cutoff of 350 eV, with Gaussian smearing of 0.01 eV, and energies are taken to zero width. The k-mesh was 2×2×1, shifted off Γ. Each final structure was run with and without spin, unless it had closed shells and a gap of over 0.4 eV, and the lower state kept. HSE06 and PBEsol repeated the main sites as single points on r²SCAN's structures, at 350 and 350 eV. The structures were scaled by 1.001 for PBEsol, which brings the pure host to that functional's own volume. HSE06 began from r²SCAN's spin, at the one k-point (¼, ¼, ¼) and with a coarser grid for the orbitals, and its energies add r²SCAN's change from those to its own mesh and grid. There is no spin–orbit coupling, and no vibration or temperature. Neighbours are listed out to 2.89 Å, or to 1.22 times the nearest one's distance if that is more. The clean fault's and the perfect crystal's values are from smaller cells, with their own meshes and cutoffs.", "known_errors": "No segregation energy has been checked against a measurement. Wider or longer cells moved ten guests' energies by 0.003 eV (3%) on average, and at most by 0.019. A search with about three times the starts, and harder shakes, changed one of 32 cases drawn at random by over 0.01 eV: an interstitial H, by 0.08. None of those guests had a lone pair. Any checks and tests that are quoted were made in another program, our DFT code, on like cells. On 33 cases in semiconductors, the two programs' segregation energies differed on average by 0.005 eV (2%) in r²SCAN and 0.004 (2%) in HSE06, and at most by 0.04 of 1.5 eV.", "segregation_energy_on_the_site_nearest_the_fault's_middle_eV": {"r2SCAN": -0.046, "HSE06": -0.043, "PBEsol": -0.045}, "agreement": "The methods agree on the sign. They span 0.003, or 7% of their mean size.", "lowest_site_near_the_fault": {"height_ang": 1.98, "segregation_energy_eV": {"r2SCAN": -0.065, "HSE06": -0.059, "PBEsol": -0.056}}, "sites": [{"height_ang": -1.19, "segregation_energy_eV": {"r2SCAN": -0.046, "HSE06": -0.043, "PBEsol": -0.045}, "r2SCAN": {"without_the_guest": {"stacking": "hexagonal", "neighbours_ang": "3 P at 2.369, 1 P at 2.378"}, "neighbours_ang": "4 P at 2.518", "move_off_the_site_ang": 0.02, "bader_charge_e": 1.7, "gap_on_a_mesh_that_misses_the_band_edges_eV": 2.01}}, {"height_ang": 1.98, "segregation_energy_eV": {"r2SCAN": -0.065, "HSE06": -0.059, "PBEsol": -0.056}, "r2SCAN": {"without_the_guest": {"stacking": "cubic", "neighbours_ang": "4 P at 2.368"}, "neighbours_ang": "3 P at 2.517, 1 P at 2.534", "move_off_the_site_ang": 0.06, "bader_charge_e": 1.7, "gap_on_a_mesh_that_misses_the_band_edges_eV": 1.96}}, {"height_ang": -4.35, "segregation_energy_eV": {"r2SCAN": -0.002}, "r2SCAN": {"without_the_guest": {"stacking": "cubic", "neighbours_ang": "4 P at 2.367"}, "neighbours_ang": "4 P at 2.514", "move_off_the_site_ang": 0.0, "bader_charge_e": 1.7, "gap_on_a_mesh_that_misses_the_band_edges_eV": 2.02}}, {"height_ang": 5.13, "segregation_energy_eV": {"r2SCAN": 0.003}, "r2SCAN": {"without_the_guest": {"stacking": "cubic", "neighbours_ang": "4 P at 2.367"}, "neighbours_ang": "4 P at 2.516", "move_off_the_site_ang": 0.0, "bader_charge_e": 1.7, "gap_on_a_mesh_that_misses_the_band_edges_eV": 1.99}}, {"height_ang": -7.5, "segregation_energy_eV": {"r2SCAN": 0.001}, "r2SCAN": {"without_the_guest": {"stacking": "cubic", "neighbours_ang": "4 P at 2.367"}, "neighbours_ang": "4 P at 2.515", "move_off_the_site_ang": 0.01, "bader_charge_e": 1.7, "gap_on_a_mesh_that_misses_the_band_edges_eV": 2.01}}, {"height_ang": 8.29, "role": "the reference", "stands_at_eV": 0.0, "r2SCAN": {"without_the_guest": {"stacking": "cubic", "neighbours_ang": "4 P at 2.367"}, "neighbours_ang": "4 P at 2.515", "move_off_the_site_ang": 0.01, "bader_charge_e": 1.7, "gap_on_a_mesh_that_misses_the_band_edges_eV": 2.01}}], "change_in_the_fault's_energy_for_each_percent_of_those_sites_mJ_per_m2": {"about": "It's an estimate for dilute guests spread at random, with no segregation. One part sums the energies on the 4 atomic planes of Ga nearest the fault, and is uncertain by about 0.2, from the reference alone. The other is from the fault's own stress, as each per cent changes the lattice by +0.092%, taken as alike along all axes.", "r2SCAN": -1.0, "its_parts": {"from_the_sites": -1.4, "from_the_lattice": 0.4}}, "relaxation_volume_at_the_reference_from_the_cell's_pressure_r2SCAN_ang3": 11.3, "clean_fault_r2SCAN": {"energy_mJ_per_m2": 20.4, "expansion_along_the_normal_ang": 0.013, "volume_for_each_site_ang3": 20.43}, "perfect_crystal_r2SCAN": {"space_group": "F-43m (216)", "unstrained_cell_to_which_the_indices_refer": {"a_ang": 5.466, "b_ang": 5.466, "c_ang": 5.466, "alpha": 90.0, "beta": 90.0, "gamma": 90.0}, "bulk_modulus_at_fixed_shape_and_sites_GPa": 91, "unstrained_gap_on_its_own_denser_mesh_eV": 1.9}, "structures_r2SCAN": {"about": "The atoms are those nearest the guest, in Å from it, with z along the fault's normal.", "cell_ang": [[11.596, -6.695, 0.0], [0.0, 13.39, 0.0], [0.0, 0.0, 37.899]], "at_a_height_of_-1.19_ang": ["Sc 0.000 0.000 0.000", "P -0.001 0.000 2.516", "P 2.049 1.183 -0.861", "P 0.000 -2.366 -0.862", "P -2.049 1.183 -0.861", "Ga 1.959 3.380 -0.016", "Ga 3.907 0.007 -0.016", "Ga -1.948 -3.387 -0.016", "Ga 1.948 -3.387 -0.016", "Ga -3.907 0.007 -0.016", "Ga -1.959 3.380 -0.016", "Ga 1.954 1.128 3.198", "Ga -0.001 -2.258 3.198", "Ga -1.956 1.129 3.198", "Ga 1.958 1.130 -3.214", "Ga 0.000 -2.261 -3.215", "Ga -1.958 1.131 -3.214"], "at_the_reference": ["Sc 0.000 0.000 0.000", "P 2.050 1.184 -0.848", "P 0.001 -2.367 -0.848", "P -2.051 1.183 -0.848", "P 0.001 0.001 2.517", "Ga -3.905 0.003 -0.007", "Ga -1.956 3.381 -0.007", "Ga 1.956 3.381 -0.007", "Ga 3.906 0.003 -0.007", "Ga -1.949 -3.385 -0.007", "Ga 1.950 -3.385 -0.007", "Ga -1.952 -1.128 3.194", "Ga 1.954 -1.128 3.194", "Ga 0.001 2.256 3.194", "Ga 1.956 1.129 -3.201", "Ga -1.958 1.128 -3.201", "Ga 0.000 -2.262 -3.201"]}, "run_times": ["r²SCAN relaxation of the perfect crystal, in VASP (2 atoms): 101 s on 16 vCPUs (AMD EPYC).", "r²SCAN relaxation of a fault, with single points of it and of the perfect crystal, in VASP (24 atoms): 534 s on 32 vCPUs (AMD EPYC).", "a search of a guest's sites and forms on the learned potential PET-MAD (288 atoms): 149 s on 16 vCPUs (AMD EPYC).", "r²SCAN runs of the wide cell without a guest, in VASP, 2 runs (288 atoms): 1,012 to 5,786 s each on 32 vCPUs (AMD EPYC).", "r²SCAN relaxation and single point of a guest at one site, in VASP, 6 runs (288 atoms): 2,835 to 6,281 s each on 32 vCPUs (AMD EPYC, Intel Xeon).", "HSE06 single points on r²SCAN's structures, in VASP, 3 runs (288 atoms): 6,879 to 7,471 s each on 32 vCPUs (AMD EPYC).", "PBEsol search for the perfect crystal's volume, in VASP (2 atoms): 11 s on 16 vCPUs (AMD EPYC).", "PBEsol single points on r²SCAN's structures, in VASP, 3 runs (288 atoms): 583 to 624 s each on 32 vCPUs (AMD EPYC)."]}